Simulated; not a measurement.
{"material": "Pm-3m SrHg(111) on R3m InSe(0001)", "family": "metals on semiconductors and insulators", "design": {"substrate": "InSe R3m", "film": "SrHg", "fit": 1}, "method": "One abrupt interface between two stoichiometric slabs in vacuum, at 0 K, with the film strained to the substrate. Indices are on the axes of each space group's standard setting. Each crystal was relaxed beforehand in r²SCAN+rVV10 in VASP. The learned potential PET-MAD ranked its faces and endings, and with D3 chose the arrangement, and but for magnetic metals and some other magnets set the film's thinning and inner displacements and each slab's far face, which DFT holds as they are. r²SCAN+rVV10 in our DFT code (PAW, 480 eV, dipole correction) relaxed up to 6 Å on each side of the interface, and the same atoms of each slab alone, for up to three pairs of endings. The values are those of the pair with the highest work of separation less the cost of its two cuts, which is the potential's less what the bare slabs gain in DFT. Band edges are those of the unstrained bulk crystals in HSE06, plus any spin–orbit shift from r²SCAN in VASP, lined up by the atoms' potentials in each slab's middle, and followed to the interface along any field there.", "check_against_measurements": {"summary": "The barriers were compared with published measurements on 249 pairs, whatever face was measured and with a pair's two barriers related by its measured gap, and were 0.45 eV off for electrons and 0.53 for holes (root mean square), with the largest misses on wide gaps. Their differences between two substrates under one metal beat predicting none, though for electrons only narrowly without the gaps of over 5 eV, but those between two metals on one substrate didn't: they were 0.44 eV off against 0.38, though 70% of those measured at 0.2 eV or more had the right sign. The works were compared with those of 62 pairs, mostly from liquid drops on ceramics or glass and then raised by 28% (the median by which the solid metals' calculated surface energies exceed their liquids' measured surface tensions), and were 0.76 J/m² too high on average, most of all on nitrides, SiC and diamond, and their differences were worse than predicting none (1.04 against 0.54 J/m²). The dipole is unchecked. Where two metals' barriers were calculated to differ by 0.65 eV or more, the measured difference was typically a third of that, so a ranking of metals is the calculation's, and may not hold in real contacts. The 25 electron barriers that were calculated at 0.6 eV or less, with 1.5 eV or more for holes, were 0.5 eV too low on average. About a fifth of the library was added after this comparison: most of its magnets, ordered alloys and semimetals, every crystal of over 24 atoms, and those with Pr, Nd or a noble gas. Eleven electron barriers with those metals, seven of them Cr's, were then 0.77 eV off, or 0.43 without Cr on BN, which was 2.2 eV too low. Three more were stopped unfinished.", "properties": {"electron barrier": {"bar": "missed, with an error in a change of substrate of 0.63 eV, against a bar of 0.40 and 1.31 for predicting no change", "least_change_taken_as_resolved": "0.65 eV"}, "hole barrier": {"bar": "missed, with an error in a change of substrate of 0.80 eV, against a bar of 0.40 and 1.71 for predicting no change", "least_change_taken_as_resolved": "0.8 eV"}}, "failed": {"a barrier's change between two metals on one substrate": "an error of 0.44 eV, against a bar of 0.40 and 0.38 for predicting no change", "work of separation": "an error in a change of 1.04 J/m², against a bar of 0.45 and 0.54 for predicting no change"}}, "known_limit": "Against measurements of liquid metals on crystals with a gap, this method's works of separation did worse than predicting no change. They are those of ideal, clean faces, and can be many times the measured ones, above all on diamond, SiC and nitrides. Our DFT code often warns that a k-mesh, which is shifted off Γ, lacks the crystal's symmetry. For 107 bulk crystals with that warning, the HSE06 gaps were within 0.1 eV of VASP's. Its effect on the slabs is untested.", "warnings": ["Nothing tests how far the two crystals would react in time, or whether this interface could be grown. Other faces, endings or oxygen contents can give very different values."], "caution": "Some of these results are doubtful; see the notes after them.", "substrate": {"formula": "InSe", "space_group": "R3m", "lattice_lengths_A": [4.022, 4.022, 25.297], "face": "(0001)", "cells_in_the_ending": 1, "outer_planes_before_relaxing": "Se, In at 1.3 Å", "on_the_relaxed_bare_face": "each element's outermost atom lies at a depth of 0.0 Å for Se and 1.3 Å for In", "hse06_gap_eV": 1.12, "r2scan_rvv10_gap_without_spin_orbit_coupling_eV": 0.8, "spin_orbit_coupling_included": true, "bare_ionisation_energy_eV": 5.68, "bare_electron_affinity_eV": 4.55}, "film": {"formula": "SrHg", "space_group": "Pm-3m", "lattice_lengths_A": [3.949, 3.949, 3.949], "face": "(111)", "cells_in_the_ending": 1, "outer_planes_before_relaxing": "Sr, Hg at 1.1 Å, Sr at 2.3 Å", "on_the_relaxed_bare_face": "each element's outermost atom lies at a depth of 0.0 Å for Sr and 1.3 Å for Hg", "note": "The lattice lengths are the unstrained crystal's, and the bare levels the strained film's.", "bare_work_function_eV": 2.46}, "fit": "4 cells of SrHg(111) on 7 of InSe(0001), with [01-1] along [41-50], in 98.1 Å² and 132 atoms; the film is strained by −4.7% and −4.7% in the plane and +4.2% along its normal", "values": {"electron_barrier_eV": 0.11, "hole_barrier_eV": 1.01, "work_of_separation_J_per_m2": 0.99, "shortest_distance_across_A": 3.0, "interface_dipole_eV": -2.21}, "standard_errors": {"electron_barrier_eV": 0.2, "hole_barrier_eV": 0.2, "interface_dipole_eV": 0.2}, "definitions": {"electron_barrier_eV": "The substrate's conduction edge less the Fermi level.", "hole_barrier_eV": "The Fermi level less the substrate's valence edge.", "work_of_separation_J_per_m2": "The energy to part the interface into two relaxed slabs, with the film still strained.", "shortest_distance_across_A": "The shortest distance between an atom of the substrate and one of the film.", "interface_dipole_eV": "How far joining raises the film's levels against the substrate's, from where a common vacuum level puts them.", "standard_errors": "Rough allowances for tied endings, a field in a slab, charge in r²SCAN's bands or a semimetal's gap on the k-mesh. They aren't statistical, and leave out the method's own error."}, "search": ["the learned potential PET-MAD, with D3's dispersion, relaxed 32 placings of 2 pairs of endings, and has a work of separation of 0.85 J/m² for this one", "InSe ends, before relaxing and in one cell of its face, in Se, In at 1.3 Å", "SrHg ends, before relaxing and in one cell of its face, in Sr, Hg at 1.1 Å, Sr at 2.3 Å"], "other_endings": ["in the same DFT with SrHg ending in Hg, Sr at 1.1 Å, Hg at 2.3 Å, which ranks 0.06 J/m² behind: electron barrier 0.28 eV, hole barrier 0.84 eV, dipole −2.22 eV and work of separation 0.93 J/m², with a bare work function of 2.62 eV for SrHg and Sr–Se nearest across (its joined cell's furthest atom, of Hg, moved 3.69 Å; less sure, for a rearranged joined cell, a rearranged bare slab and the start of a reaction or of mixing)"], "bonding": "shortest distance across 3.00 Å (Sr–Se, the film's atom first); contacts within 1.17 times their covalent radii and 0.7 Å of both atoms' shortest: Sr–Se 12.2 per nm² at 3.00–3.53 Å", "structure": {"cell_A": [[-2.011, 10.449, 0.0], [-8.044, -6.966, 0.0], [0.0, 0.0, 51.2]], "symbols": "Se In In Se Se In In Se Se In In Se Se In In Se Se In In Se Se In In Se Se In In Se Se In In Se Se In In Se Se In In Se Se In In Se Se In In Se Se In In Se Se In In Se Se In In Se Se In In Se Se In In Se Se In In Se Se In In Se Se In In Se Se In In Se Hg Sr Hg Sr Hg Sr Hg Sr Hg Sr Hg Sr Hg Sr Hg Sr Hg Sr Hg Sr Hg Sr Hg Sr Hg Sr Hg Sr Hg Sr Hg Sr Hg Sr Hg Sr Hg Sr Hg Sr Hg Sr Hg Sr Hg Sr Hg Sr", "substrate_atoms": 84, "positions_from_the_learned_potential_A": [[-4.02, 0.01, 6.65], [-6.03, -1.15, 7.92], [-6.03, -1.16, 10.72], [-4.02, 6.97, 11.99], [-6.03, -1.16, 15.09], [-4.02, -2.32, 16.36], [-4.02, -2.32, 19.15], [-6.03, -1.16, 20.42], [-4.02, -2.32, 23.53], [-6.03, -3.48, 24.77], [-7.97, 0.06, 27.65], [-3.98, -2.31, 29.3], [-6.03, 3.49, 6.65], [-8.04, 2.33, 7.92], [-8.04, 2.32, 10.72], [-4.02, 0.0, 11.99], [-8.04, 2.32, 15.09], [-6.03, 1.16, 16.36], [-6.03, 1.16, 19.15], [-8.04, 2.32, 20.42], [-6.03, 1.16, 23.53], [-8.05, 0.01, 24.79], [-9.94, 3.36, 27.59], [-5.96, 1.16, 29.18], [-2.01, 3.49, 6.65], [-4.02, 2.33, 7.92], [-4.02, 2.32, 10.72], [-0.0, 0.0, 11.99], [-4.02, 2.32, 15.09], [-2.01, 1.16, 16.36], [-2.01, 1.16, 19.15], [-4.02, 2.32, 20.42], [-2.01, 1.16, 23.53], [-4.04, -0.0, 24.78], [-5.98, 3.43, 27.63], [-1.92, 1.15, 28.8], [-4.02, 6.97, 6.65], [-6.03, 5.81, 7.92], [-6.03, 5.81, 10.72], [-2.01, 3.48, 11.99], [-6.03, 5.81, 15.09], [-4.02, 4.64, 16.36], [-4.02, 4.64, 19.15], [-6.03, 5.81, 20.42], [-4.02, 4.64, 23.53], [-6.03, 3.48, 24.79], [-5.83, -3.47, 27.61], [-3.97, 4.63, 28.99], [-6.03, -3.48, 6.65], [-8.04, -4.64, 7.92], [-8.04, -4.64, 10.72], [-6.03, 3.48, 11.99], [-8.04, -4.64, 15.09], [-8.04, 4.64, 16.36], [-8.04, 4.64, 19.15], [-8.04, -4.64, 20.42], [-8.04, 4.64, 23.53], [-10.05, 3.48, 24.77], [-2.01, 3.5, 27.54], [-8.0, 4.63, 28.97], [-8.04, 0.01, 6.65], [-2.01, 5.81, 7.92], [-2.01, 5.81, 10.72], [-6.03, -3.48, 11.99], [-2.01, 5.81, 15.09], [-8.04, -2.32, 16.36], [-8.04, -2.32, 19.15], [-2.01, 5.81, 20.42], [-8.04, -2.32, 23.53], [-2.02, 3.48, 24.74], [-4.02, 7.01, 27.63], [-7.98, -2.36, 28.8], [-8.04, -6.96, 6.65], [-2.01, -1.15, 7.92], [-2.01, -1.16, 10.72], [-8.04, 0.0, 11.99], [-2.01, -1.16, 15.09], [-2.01, 8.13, 16.36], [-2.01, 8.13, 19.15], [-2.01, -1.16, 20.42], [-2.01, 8.13, 23.53], [-4.02, 6.98, 24.77], [-4.02, -0.1, 27.64], [-1.94, 8.08, 29.15], [-7.95, -5.18, 44.55], [-6.95, 5.85, 43.59], [-7.96, 2.94, 42.31], [-7.95, -5.18, 41.12], [-6.95, 5.85, 40.05], [-7.95, 2.95, 38.81], [-7.95, -5.18, 37.62], [-6.99, 5.81, 36.47], [-7.96, 2.94, 34.89], [-7.98, -5.14, 34.02], [-6.92, 5.78, 33.05], [-7.92, 2.64, 31.34], [-4.94, 3.53, 44.55], [-1.92, 4.11, 43.59], [-2.93, 1.2, 42.31], [-4.94, 3.53, 41.12], [-1.92, 4.11, 40.05], [-2.93, 1.2, 38.81], [-4.94, 3.53, 37.62], [-1.9, 4.08, 36.48], [-2.93, 1.19, 35.13], [-4.89, 3.56, 34.15], [-1.93, 4.12, 32.82], [-3.26, 1.13, 31.49], [-8.96, 0.04, 44.55], [-5.94, 0.63, 43.59], [-6.95, -2.28, 42.31], [-8.96, 0.05, 41.12], [-5.94, 0.63, 40.05], [-6.95, -2.28, 38.81], [-8.96, 0.04, 37.62], [-5.96, 0.64, 36.52], [-6.93, -2.26, 35.14], [-9.02, -0.02, 34.15], [-5.99, 0.6, 33.25], [-6.6, -2.19, 31.47], [-3.93, -1.7, 44.55], [-2.93, 9.33, 43.59], [-3.93, 6.42, 42.31], [-3.93, -1.69, 41.12], [-2.93, 9.34, 40.05], [-3.93, 6.43, 38.81], [-3.93, -1.7, 37.62], [-2.88, 9.36, 36.48], [-3.94, 6.42, 35.3], [-3.9, -1.74, 34.23], [-2.94, 9.37, 33.06], [-3.97, 6.61, 31.4]], "relaxed_positions_A": [[-4.02, 0.01, 6.65], [-6.03, -1.15, 7.92], [-6.03, -1.16, 10.72], [-4.02, 6.97, 11.99], [-6.03, -1.16, 15.09], [-4.02, -2.32, 16.36], [-4.02, -2.32, 19.15], [-6.03, -1.16, 20.42], [-4.02, -2.32, 23.53], [-6.03, -3.5, 24.84], [-7.93, 0.15, 27.58], [-3.9, -1.76, 31.03], [-6.03, 3.49, 6.65], [-8.04, 2.33, 7.92], [-8.04, 2.32, 10.72], [-4.02, 0.0, 11.99], [-8.04, 2.32, 15.09], [-6.03, 1.16, 16.36], [-6.03, 1.16, 19.15], [-8.04, 2.32, 20.42], [-6.03, 1.16, 23.53], [-8.04, 0.01, 24.76], [-10.0, 3.64, 27.55], [-5.98, 1.32, 29.03], [-2.01, 3.49, 6.65], [-4.02, 2.33, 7.92], [-4.02, 2.32, 10.72], [0.0, 0.0, 11.99], [-4.02, 2.32, 15.09], [-2.01, 1.16, 16.36], [-2.01, 1.16, 19.15], [-4.02, 2.32, 20.42], [-2.01, 1.16, 23.53], [-4.03, -0.04, 24.94], [-6.1, 3.56, 27.56], [-2.12, 1.17, 28.66], [-4.02, 6.97, 6.65], [-6.03, 5.81, 7.92], [-6.03, 5.81, 10.72], [-2.01, 3.48, 11.99], [-6.03, 5.81, 15.09], [-4.02, 4.64, 16.36], [-4.02, 4.64, 19.15], [-6.03, 5.81, 20.42], [-4.02, 4.64, 23.53], [-6.04, 3.48, 24.75], [-5.9, -2.99, 27.6], [-4.11, 4.9, 28.72], [-6.03, -3.48, 6.65], [-8.04, -4.64, 7.92], [-8.04, -4.64, 10.72], [-6.03, 3.48, 11.99], [-8.04, -4.64, 15.09], [-8.04, 4.64, 16.36], [-8.04, 4.64, 19.15], [-8.04, -4.64, 20.42], [-8.04, 4.64, 23.53], [-10.05, 3.48, 24.75], [-2.18, 3.54, 27.47], [-8.04, 4.93, 28.83], [-8.04, 0.01, 6.65], [-2.01, 5.81, 7.92], [-2.01, 5.81, 10.72], [-6.03, -3.48, 11.99], [-2.01, 5.81, 15.09], [-8.04, -2.32, 16.36], [-8.04, -2.32, 19.15], [-2.01, 5.81, 20.42], [-8.04, -2.32, 23.53], [-2.01, 3.48, 24.72], [-4.14, 7.44, 27.56], [-8.24, -2.23, 28.77], [-8.04, -6.96, 6.65], [-2.01, -1.15, 7.92], [-2.01, -1.16, 10.72], [-8.04, 0.0, 11.99], [-2.01, -1.16, 15.09], [-2.01, 8.13, 16.36], [-2.01, 8.13, 19.15], [-2.01, -1.16, 20.42], [-2.01, 8.13, 23.53], [-4.0, 6.95, 24.82], [-3.98, -0.84, 27.74], [-1.86, 8.28, 28.97], [-7.98, -5.14, 44.57], [-6.98, 5.89, 43.61], [-7.98, 2.98, 42.34], [-7.98, -5.14, 41.15], [-6.97, 5.89, 40.08], [-7.98, 2.98, 38.83], [-7.98, -5.14, 37.64], [-7.0, 5.92, 36.52], [-7.97, 2.95, 35.49], [-7.91, -5.15, 34.08], [-6.98, 5.74, 32.74], [-7.94, 2.73, 31.1], [-4.96, 3.57, 44.57], [-1.95, 4.15, 43.61], [-2.95, 1.24, 42.34], [-4.96, 3.57, 41.15], [-1.95, 4.15, 40.08], [-2.95, 1.24, 38.83], [-4.96, 3.56, 37.64], [-1.93, 4.09, 36.5], [-2.94, 1.28, 34.92], [-5.0, 3.66, 34.16], [-1.97, 4.1, 33.0], [-3.36, 1.22, 31.4], [-8.98, 0.08, 44.57], [-5.97, 0.67, 43.61], [-6.98, -2.25, 42.34], [-8.98, 0.09, 41.15], [-5.97, 0.67, 40.08], [-6.97, -2.24, 38.83], [-8.98, 0.08, 37.64], [-5.9, 0.64, 36.51], [-6.96, -2.21, 35.15], [-9.05, 0.08, 34.2], [-6.11, 0.75, 33.21], [-6.88, -2.07, 31.5], [-3.96, -1.66, 44.57], [-2.95, 9.37, 43.61], [-3.96, 6.46, 42.34], [-3.96, -1.66, 41.15], [-2.95, 9.38, 40.08], [-3.96, 6.47, 38.83], [-3.96, -1.66, 37.64], [-3.0, 9.44, 36.5], [-3.96, 6.48, 35.4], [-3.93, -1.72, 34.07], [-2.85, 9.4, 33.0], [-3.73, 6.6, 31.25]], "largest_force_eV_per_A": 0.054}, "notes_on_the_results": {"warnings": ["The Fermi level has reached r²SCAN's own conduction band, whose carriers hold it back, so the barriers are less sure. The edges are read just behind the relaxed atoms.", "The joined cell has rearranged, moving an atom of Se in InSe by 2.2 Å, and another search could end elsewhere.", "The crystals have begun to react or mix, and the values include that. These atoms have lost at least half of their shortest bonds to their own crystal, and are bonded to the other: 1 Se of InSe (from In to Sr)."]}, "run_times": ["structure search with the learned potential PET-MAD and D3 (132 atoms): 245 s on 16 vCPUs (AMD EPYC).", "r²SCAN+rVV10 potentials and edges of a bulk crystal in our DFT code (4 atoms): 8 s on 16 vCPUs (Intel Xeon).", "HSE06 band edges of a bulk crystal in our DFT code (4 atoms): 13 s on 16 vCPUs (AMD EPYC).", "r²SCAN+rVV10 relaxation of a slab in our DFT code, 4 runs (48 to 132 atoms): 64 to 1,455 s each on 16 vCPUs (Intel Xeon).", "r²SCAN+rVV10 single point of a slab in our DFT code, 2 runs (132 atoms): 228 to 234 s each on 60 vCPUs (AMD EPYC).", "r²SCAN+rVV10 single point of a slab in our DFT code, 2 runs (48 to 84 atoms): 81 to 324 s each on 16 vCPUs (Intel Xeon).", "r²SCAN+rVV10 relaxation of a slab in our DFT code (48 atoms): 228 s on 16 vCPUs (Intel Xeon).", "r²SCAN+rVV10 single point of a slab in our DFT code (48 atoms): 417 s on 16 vCPUs (Intel Xeon)."]}